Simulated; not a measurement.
{"formula": "LaVSn", "space_group": "P4/nmm", "property": "magnetic ground state among collinear orders", "method": {"name": "r²SCAN", "program": "dft", "known_error": "On metals of V to Ni other than oxides and halides in our tests, it told rightly whether a magnet has a net moment or is an antiferromagnet in 82 of 96, made strong magnets' net moments 14% too large on average, and gave moments to 13 of 22 that have no magnetic order. Its competing phases and elements may have used any of our builds. Put on one zero, their energies agreed within 0.13 meV per atom in nine of ten, but about one magnetic run in fifty ended in another state."}, "notes": ["The moments are spins alone, and a site's is that within a sphere whose radius is about 0.4 of its atom's shortest bond.", "The values with spin–orbit coupling rest on a further run, with no atom moved and the spins started along c. All the others leave it out.", "Plain r²SCAN's moments in the antiferromagnetic metals that we tested were about right where the measured ones are large, but 1 to 2 μB too high where those are about 2 μB or less. Plain r²SCAN also gives moments, small or large, to many metals that have no magnetic order.", "r²SCAN's large moments on V made several metals' volumes over 5% too large in our tests."], "caution": "Some of these results are doubtful; see the notes after them.", "values": {"magnetic_order": "antiferromagnetic", "kind_of_order_is_decided_in_this_method": true, "net_moment_μB_per_formula_unit": 0.0, "site_moments_μB": {"La": [0.29, -0.29], "V": [2.8, -2.8], "Sn": [0.13, -0.13]}, "with_spin_orbit": {"sizes_of_spin_moments_μB": {"La": 0.29, "V": 2.8}}, "without_it_on_the_same_k_points": {"sizes_of_spin_moments_μB": {"La": 0.29, "V": 2.8}}, "list_of_orders": [{"order": "the ground state's order (spins opposed in none of the V–V pairs at 3.35 Å and all at 7.32 Å)", "energy_meV_per_magnetic_atom": -10.6}, {"order": "spins opposed in none of the V–V pairs at 3.35 Å and half at 7.32 Å", "energy_meV_per_magnetic_atom": -5.0}, {"order": "parallel spins", "energy_meV_per_magnetic_atom": 0}, {"order": "spins opposed in half of the V–V pairs at 3.35 Å and none at 7.32 Å", "energy_meV_per_magnetic_atom": 86}, {"order": "spins opposed in all of the V–V pairs at 3.35 Å and none at 7.32 Å", "energy_meV_per_magnetic_atom": 113}]}, "structure": {"origin_choice": 2, "cell": {"a": 4.729, "c": 7.343}, "sites": [["La", "2c", 0.25, 0.25, 0.3049], ["V", "2a", 0.75, 0.25, 0], ["Sn", "2c", 0.25, 0.25, 0.7793]], "relaxed_in": "r²SCAN", "starting_structure": "a guess, made by putting other elements into a known structure and scaling its cell"}, "ground_state": {"method": "r²SCAN", "program": "dft", "energy_above_hull_meV_per_atom": 121}, "notes_on_the_results": {"notes": ["By their coarse meshes of k-points, the list's energies can be several meV off.", "The crystal's relaxation moved far from the starting structure.", "Spins are parallel out to 6.69 Å, and opposed in all of the V–V pairs at 7.34 Å and in none at 7.48 Å. The spins form alternating (001) layers, 7.3 Å apart.", "This is the lowest state found from 16 collinear starts. The list's distances and energies, per V, are from rougher runs with fewer k-points, on the structure relaxed from parallel spins. With the two compared states relaxed and with the full k-points, this state lies 9.4 meV per V below parallel spins. The list leaves out further states, from +105 up."]}}